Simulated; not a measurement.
{"property": "binding of a point defect to a dislocation", "host": "Ru", "host_structure": "hcp", "dislocation": "prismatic ⟨a⟩ edge dislocation", "burgers_vector": "1/3⟨11-20⟩, 2.69 Å long", "line": "[0001]", "glide_plane": "{1-100}", "defect": "Ar in place of Ru", "series": ["Substitutes for Ru, and its vacancy, at the prismatic ⟨a⟩ edge dislocation in Ru, by defect", "Ar in place of Ru at the dislocations of Ru, by dislocation", "Substitutional Ar at the prismatic ⟨a⟩ edge dislocation in hcp elements, by host"], "definition": "The defect's energy in the perfect crystal less that at its best place found at the core, each over the same cell without it, so that a positive value means attraction. The defect is defined by the atoms added and removed, and may take any shape.", "cell": "A periodic cell of 648 atoms, 8.5 Å long along the line, has two straight dislocations of opposite sign. Each lies 21 Å from the nearest other, and the cell was strained to cancel its mean normal stresses across the line, which leaves shear stresses of up to 0.3 GPa. Like dislocations repeat every 37 Å on a glide plane, which makes a split or spread core narrower than a lone one. One dislocation takes the defect.", "method": "Plane-wave PAW DFT in our DFT code, at 0 K, with no vibrations or spin–orbit coupling. Every run has a cutoff of 330 eV (the middle of its fade, and below the program's default for many elements), with our DFT code's larger frozen core for Ru, and Gaussian smearing of 0.25 eV. PBEsol relaxed the structures, at its own lattice. The values in r²SCAN and RPBE are single points on those, scaled to each one's own volume. Each supercell's energy follows our DFT code's search for lower electronic states, magnetic ones included. The reference is a perfect supercell of 256 atoms with the same length along the line. Forces are under 0.02 eV/Å, with the atoms over 11 Å across the line from the defect held, on a 1×1×2 k-mesh that is shifted by a quarter step. Half-shifted meshes of 2×2×7 and 3×3×7 in the two cells, run from the same moments with no new search, change PBEsol's binding by -0.02 eV, which is added to each method's value. They also decide between places within 0.08 eV.", "search": "At the core the learned potential PET-MAD made 47 relaxations, from unlike sites and from random leaps. DFT relaxed 5 structures: the lowest of those and some sites picked for their strain or bonding. The perfect crystal was searched likewise, with 1 in DFT.", "known_errors": "This kind of calculation narrowly missed its check against measurements. r²SCAN gave 9 of 13 bindings within a factor of 1.5 (median error 18%), while H in Al, N in Fe, O in Ta and Ag in Al were 36 to 70% too weak. Differences between like cases had 13 of 16 signs right, but a median error of 53%, where 50% was allowed. That covers only the hosts Al, Fe, Ni, Cu, Ag, Ta and W. In a test with embedded-atom potentials, this cell bound a vacancy 27% more strongly in Mg and 57% more strongly in Zr than a cell over twice as wide. In 5 DFT repeats, a line at least half as long again changed the binding by 0.015 eV (3%) on average. In 11 random cases, a search twice as wide and from another seed changed none by over 0.03 eV (3%). On nine bindings in Al, Cu, Mo and W, eight of them in smaller cells, r²SCAN in VASP differed by 0.012 eV (2%) on average, and by at most 0.035 eV (9%). On 27 in Al, Nb and Ta it differed by 0.029 eV (4%) on average, and most for Fe, whose moments differed too: by 0.12 eV (14%) in Ta, and by 0.23 eV in Nb, where our DFT code found no binding. In 58 tests of r²SCAN, PBEsol and RPBE on small cells, these settings gave forces within 0.5% of those at 600 eV with the default cores.", "binding_energy_eV": {"PBEsol": 3.48, "r²SCAN": 3.77, "RPBE": 3.49}, "agreement": "All find attraction. They span 0.29 eV, or 8% of their mean size.", "by_place": {"about": "PBEsol's binding at each unlike place that it relaxed, on the relaxations' mesh, plus the finer meshes' change of the best place's binding. So the other rows can be 0.1 eV off.", "columns": ["x from the core's middle (Å)", "y", "the clean site's volume (% over the crystal's)", "nearest atoms", "binding (eV)"], "rows": [[-0.9, 1.5, 21.2, "11 Ru at 2.56–3.19 Å", 3.48], [1.9, 1.5, 13.3, "9 Ru at 2.56–3.11 Å", 3.1], [0.4, 2.0, 11.1, "7 Ru at 2.46–3.01 Å", 3.05], [16.1, 0.4, 0.0, "12 Ru at 2.62–2.91 Å", -0.01, "between the dislocations"], [0.5, -3.9, -5.0, "12 Ru at 2.45–2.96 Å", -0.21]]}, "structures_in_PBEsol": {"about": "Of the main states. Atoms are given in Å from the guest, with z along the line, and at the core y normal to {1-100}. The crystal's nearest neighbours are 2.66 Å apart. A Löwdin charge depends on its basis, and suits only a comparison of the two places.", "clean_core": {"atoms_unlike_the_crystal's_by_common_neighbour_analysis_in_4.25_ang_of_line": {"bcc": 1, "other": 9}}, "at_the_core": {"ang_from_the_core's_middle": 1.8, "side": "away from the extra half-plane (stretched)", "clean_site's_Voronoi_volume_percent_over_the_crystal's": 21.2, "nearest_atoms": "11 Ru at 2.56–3.19 Å", "ang_off_its_site": 0.41, "host_atoms_that_moved_over_0.3_bonds": 0, "Lowdin_charge_e": 0.3, "moment_added_to_the_cell_muB": 0.0, "atoms": ["Ar 0.00 0.00 0.00", "Ru 1.74 1.88 0.04", "Ru -1.76 1.92 0.04", "Ru 0.03 -2.83 0.03", "Ru 1.94 0.33 -2.16", "Ru -1.95 0.37 -2.15", "Ru -1.90 0.35 2.24", "Ru 1.91 0.31 2.24", "Ru -1.17 -1.97 -2.14", "Ru 1.25 -1.97 -2.14", "Ru -1.18 -1.93 2.22", "Ru 1.26 -1.94 2.20", "Ru -0.01 2.48 -2.11", "Ru 0.00 2.49 2.17", "Ru -3.41 -0.33 0.04", "Ru 3.44 -0.36 0.04", "Ru -2.47 -2.74 0.05", "Ru 2.53 -2.77 0.04", "Ru -0.12 -0.25 -3.98"]}, "in_the_perfect_crystal": {"nearest_atoms": "12 Ru at 2.67–2.82 Å", "ang_off_its_site": 0.04, "host_atoms_that_moved_over_0.3_bonds": 0, "Lowdin_charge_e": 0.39, "moment_added_to_the_cell_muB": 0.0, "atoms": ["Ar 0.00 0.00 0.00", "Ru -1.33 -0.80 2.17", "Ru 0.05 1.59 2.17", "Ru -1.33 -0.80 -2.19", "Ru 0.05 1.59 -2.20", "Ru 1.42 -0.80 2.17", "Ru 1.42 -0.80 -2.20", "Ru -2.75 -0.01 -0.02", "Ru -1.35 2.41 -0.02", "Ru -1.35 -2.42 -0.02", "Ru 1.43 2.40 -0.01", "Ru 1.43 -2.41 -0.01", "Ru 2.82 -0.01 -0.01", "Ru -2.63 1.54 2.11", "Ru -2.63 1.54 -2.14", "Ru 0.05 -3.10 2.11", "Ru 0.04 -3.10 -2.14", "Ru 2.73 1.55 2.11", "Ru 2.73 1.54 -2.14"]}}, "run_times": ["PBEsol relaxation of the host alone in the dipole's cell, with a search for lower electronic states, in our DFT code (648 atoms): 195 s on one H200.", "a search of a defect's sites and shapes, with the learned potential PET-MAD, 2 runs (256 to 648 atoms): 138 to 276 s each on 16 vCPUs (AMD EPYC).", "PBEsol relaxation of the defect in the dipole's cell, with a search for lower electronic states, in our DFT code, 5 runs (648 atoms): 151 to 162 s each on one H100.", "PBEsol single point of the host alone in the dipole's cell, on a finer mesh, in our DFT code (648 atoms): 81 s on one H200.", "PBEsol single point of the defect in the dipole's cell, on a finer mesh, in our DFT code (648 atoms): 95 s on one H100.", "r²SCAN single point of the defect in the dipole's cell, with a search for lower electronic states, in our DFT code (648 atoms): 328 s on one H100.", "r²SCAN single point of the host alone in the dipole's cell, with a search for lower electronic states, in our DFT code (648 atoms): 259 s on one H200.", "RPBE single point of the defect in the dipole's cell, with a search for lower electronic states, in our DFT code (648 atoms): 157 s on one H100.", "RPBE single point of the host alone in the dipole's cell, with a search for lower electronic states, in our DFT code (648 atoms): 136 s on one H200.", "PBEsol relaxation of the host alone in the perfect supercell, with a search for lower electronic states, in our DFT code (256 atoms): 602 s on 16 vCPUs (AMD EPYC).", "PBEsol relaxation of the defect in the perfect supercell, with a search for lower electronic states, in our DFT code (256 atoms): 922 s on 16 vCPUs (AMD EPYC).", "PBEsol single point of the host alone in the perfect supercell, on a finer mesh, in our DFT code (256 atoms): 25 s on one H200.", "PBEsol single point of the defect in the perfect supercell, on a finer mesh, in our DFT code (256 atoms): 24 s on one H200.", "r²SCAN single point of the defect in the perfect supercell, with a search for lower electronic states, in our DFT code (256 atoms): 1,894 s on 16 vCPUs (AMD EPYC).", "r²SCAN single point of the host alone in the perfect supercell, with a search for lower electronic states, in our DFT code (256 atoms): 907 s on 16 vCPUs (AMD EPYC).", "RPBE single point of the defect in the perfect supercell, with a search for lower electronic states, in our DFT code (256 atoms): 795 s on 16 vCPUs (AMD EPYC).", "RPBE single point of the host alone in the perfect supercell, with a search for lower electronic states, in our DFT code (256 atoms): 582 s on 16 vCPUs (AMD EPYC)."]}